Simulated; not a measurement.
{"material": "F-43m GaSb(100) on P-3m1 Mg₃Sb₂(10-11)", "family": "junctions of semiconductors and insulators", "design": {"substrate": "Mg3Sb2", "film": "GaSb", "fit": 1}, "method": "One abrupt interface between two stoichiometric slabs in vacuum, at 0 K, with the film strained to the substrate. Indices are on the axes of each space group's standard setting. Each crystal was relaxed beforehand in r²SCAN+rVV10 in VASP. The learned potential PET-MAD ranked its faces and endings, and with D3 chose the arrangement, and but for magnetic metals and some other magnets set the film's thinning and inner displacements and each slab's far face, which DFT holds as they are. r²SCAN+rVV10 in our DFT code (PAW, 480 eV, dipole correction) relaxed up to 6 Å on each side of the interface, and the same atoms of each slab alone, for up to three pairs of endings. The values are those of the pair with the highest work of separation less the cost of its two cuts, which is the potential's less what the bare slabs gain in DFT. Band edges are those of the unstrained bulk crystals in HSE06, plus any spin–orbit shift from r²SCAN in VASP, lined up by the atoms' potentials in each slab's middle, and followed to the interface along any field there.", "check_against_measurements": {"summary": "The valence offsets were compared with published measurements on 103 pairs, whatever face was measured, and the conduction offsets on 40, many of them derived from measured gaps. They were 0.91 and 0.93 eV off (root mean square). Half of the valence offsets were within 0.38 eV, but 19 missed by over 1 eV, and the worst by 3.9 eV. Sorted afterwards, those with a face that is said to be made neutral by a partly filled plane, or with a warning of a field, did no better than predicting no change, and those with a gap of over 6 eV were about 1.2 eV off. The work and the dipole are unchecked. About a fifth of the library was added after this comparison: most of its magnets, ordered alloys and semimetals, every crystal of over 24 atoms, and those with Pr, Nd or a noble gas.", "properties": {"valence offset": {"bar": "missed, with a mean error in a change of 0.92 eV, against a bar of 0.35 and 1.76 for predicting no change", "least_change_taken_as_resolved": "0.95 eV"}, "conduction offset": {"bar": "missed, with a mean error in a change of 0.70 eV, against a bar of 0.35 and 1.42 for predicting no change", "least_change_taken_as_resolved": "0.95 eV"}}}, "known_limit": "Our DFT code often warns that a k-mesh, which is shifted off Γ, lacks the crystal's symmetry. For 107 bulk crystals with that warning, the HSE06 gaps were within 0.1 eV of VASP's. Its effect on the slabs is untested.", "warnings": ["Nothing tests how far the two crystals would react in time, or whether this interface could be grown. Other faces, endings or oxygen contents can give very different values."], "caution": "Some of these results are doubtful; see the notes after them.", "substrate": {"formula": "Mg3Sb2", "space_group": "P-3m1", "lattice_lengths_A": [4.559, 4.559, 7.203], "face": "(10-11)", "cells_in_the_ending": 1, "outer_planes_before_relaxing": "Mg, Sb at 0.7 Å, Mg at 1.0 Å, Sb at 1.4 Å", "on_the_relaxed_bare_face": "each element's outermost atom lies at a depth of 0.0 Å for Mg and 0.4 Å for Sb", "hse06_gap_eV": 0.52, "r2scan_rvv10_gap_without_spin_orbit_coupling_eV": 0.54, "spin_orbit_coupling_included": true, "bare_ionisation_energy_eV": 3.74, "bare_electron_affinity_eV": 3.22}, "film": {"formula": "GaSb", "space_group": "F-43m", "lattice_lengths_A": [6.11, 6.11, 6.11], "face": "(100)", "cells_in_the_ending": 2, "outer_planes_before_relaxing": "Ga, Sb₂ at 1.5 Å", "on_the_relaxed_bare_face": "each element's outermost atom lies at a depth of 0.0 Å for Ga and 0.1 Å for Sb", "note": "The lattice lengths are the unstrained crystal's, and the bare levels the strained film's.", "hse06_gap_eV": 0.61, "r2scan_rvv10_gap_without_spin_orbit_coupling_eV": 0.49, "spin_orbit_coupling_included": true, "bare_ionisation_energy_eV": 4.35, "bare_electron_affinity_eV": 3.74}, "fit": "6 cells of GaSb(100) on 3 of Mg₃Sb₂(10-11), with [011] along [2-1-1-3], in 112.3 Å² and 201 atoms; the film is strained by +3.0% and −2.6% in the plane and −0.1% along its normal", "values": {"valence_offset_eV": 0.2, "conduction_offset_eV": 0.3, "work_of_separation_J_per_m2": 0.65, "shortest_distance_across_A": 2.62, "interface_dipole_eV": 0.82, "alignment": "staggered (type II), with the lower conduction edge in Mg₃Sb₂ and the higher valence edge in GaSb"}, "standard_errors": {}, "definitions": {"valence_offset_eV": "The film's valence edge less the substrate's.", "conduction_offset_eV": "The film's conduction edge less the substrate's.", "work_of_separation_J_per_m2": "The energy to part the interface into two relaxed slabs, with the film still strained.", "shortest_distance_across_A": "The shortest distance between an atom of the substrate and one of the film.", "interface_dipole_eV": "How far joining raises the film's levels against the substrate's, from where a common vacuum level puts them."}, "search": ["the learned potential PET-MAD, with D3's dispersion, relaxed 32 placings of 2 pairs of endings, and has a work of separation of 0.67 J/m² for this one", "Mg₃Sb₂ ends, before relaxing and in one cell of its face, in Mg, Sb at 0.7 Å, Mg at 1.0 Å, Sb at 1.4 Å", "GaSb(100) is made neutral by a partly filled outer plane, and ends, before relaxing and in 2 cells of its face, in Ga, Sb₂ at 1.5 Å"], "other_endings": ["in the same DFT with GaSb ending in Sb, Ga₂ at 1.5 Å, which ranks 0.20 J/m² behind: valence offset −0.22 eV, conduction offset −0.12 eV, dipole +1.16 eV and work of separation 0.74 J/m², with a bare ionisation energy of 5.12 eV for GaSb and Ga–Mg nearest across (its joined cell's furthest atom, of Mg, moved 1.31 Å; less sure, for states deep in a bare slab's gap and a rearranged joined cell)"], "bonding": "shortest distance across 2.62 Å (Ga–Sb, the film's atom first); contacts within 1.17 times their covalent radii and 0.7 Å of both atoms' shortest: Ga–Sb 3.6 per nm² at 2.62–3.00 Å, Sb–Mg 4.5 per nm² at 2.69–3.01 Å, Ga–Mg 1.8 per nm² at 2.83–3.03 Å", "structure": {"cell_A": [[2.28, 8.214, 0.0], [-13.677, 0.0, 0.0], [0.0, 0.0, 60.48]], "symbols": "Mg Sb Mg Sb Mg Mg Sb Mg Sb Mg Mg Sb Mg Sb Mg Mg Sb Mg Sb Mg Mg Sb Mg Sb Mg Mg Sb Mg Sb Mg Mg Sb Mg Sb Mg Mg Sb Mg Sb Mg Mg Sb Mg Sb Mg Mg Sb Mg Sb Mg Mg Sb Mg Sb Mg Mg Sb Mg Sb Mg Mg Sb Mg Sb Mg Mg Sb Mg Sb Mg Mg Sb Mg Sb Mg Mg Sb Mg Sb Mg Mg Sb Mg Sb Mg Mg Sb Mg Sb Mg Mg Sb Mg Sb Mg Mg Sb Mg Sb Mg Mg Sb Mg Sb Mg Ga Sb Sb Ga Ga Sb Sb Ga Ga Sb Sb Ga Ga Sb Sb Ga Ga Sb Sb Ga Ga Sb Sb Ga Ga Sb Sb Ga Ga Sb Sb Ga Ga Sb Sb Ga Ga Sb Sb Ga Ga Sb Sb Ga Ga Sb Sb Ga Ga Sb Sb Ga Ga Sb Sb Ga Ga Sb Sb Ga Ga Sb Sb Ga Ga Sb Sb Ga Ga Sb Sb Ga Ga Sb Sb Ga Ga Sb Sb Ga Ga Sb Sb Ga Ga Sb Sb Ga Ga Sb Sb Ga Ga Sb Sb Ga", "substrate_atoms": 105, "positions_from_the_learned_potential_A": [[-9.12, 1.53, 6.89], [-6.84, 3.07, 7.26], [-9.12, 5.12, 7.95], [-6.84, 7.11, 7.9], [-6.84, 0.37, 8.74], [-6.84, 3.33, 10.09], [-9.12, 4.88, 10.82], [-6.83, 7.0, 11.03], [-6.84, 0.79, 11.53], [-9.12, 2.31, 12.2], [-9.12, 5.25, 13.58], [-6.84, 6.77, 14.25], [-6.84, 0.62, 14.62], [-9.12, 2.69, 14.99], [-6.84, 4.21, 15.66], [-6.84, 7.15, 17.04], [-6.84, 0.45, 17.72], [-9.12, 2.52, 18.08], [-6.84, 4.59, 18.45], [-9.12, 6.1, 19.12], [-6.84, 0.84, 20.51], [-9.12, 2.35, 21.18], [-6.84, 4.42, 21.54], [-9.12, 6.49, 21.91], [-6.84, 8.0, 22.58], [-9.12, 2.73, 23.97], [-6.89, 4.27, 24.77], [-9.07, 6.41, 24.8], [-9.13, 0.23, 25.37], [-6.77, 1.7, 26.06], [-7.08, 4.72, 27.63], [-9.06, 6.8, 28.5], [-8.95, 0.15, 28.26], [-6.54, 2.01, 28.88], [-8.77, 2.41, 30.47], [-4.56, 1.53, 6.89], [-2.28, 3.07, 7.26], [-4.56, 5.12, 7.95], [-2.28, 7.11, 7.9], [-2.28, 0.37, 8.74], [-2.28, 3.33, 10.09], [-4.56, 4.88, 10.82], [-2.28, 7.0, 11.03], [-2.28, 0.79, 11.53], [-4.56, 2.31, 12.2], [-4.56, 5.25, 13.58], [-2.28, 6.77, 14.25], [-2.28, 0.62, 14.62], [-4.56, 2.69, 14.99], [-2.28, 4.21, 15.66], [-2.28, 7.15, 17.04], [-2.28, 0.45, 17.72], [-4.56, 2.52, 18.08], [-2.28, 4.59, 18.45], [-4.56, 6.1, 19.12], [-2.28, 0.84, 20.51], [-4.56, 2.35, 21.18], [-2.28, 4.42, 21.54], [-4.56, 6.49, 21.91], [-2.28, 8.0, 22.58], [-4.56, 2.73, 23.97], [-2.28, 4.19, 24.62], [-4.62, 6.25, 25.05], [-4.6, 0.11, 25.29], [-2.28, 1.53, 25.98], [-2.46, 4.56, 27.36], [-4.66, 6.2, 28.04], [-2.31, 7.91, 28.19], [-2.45, 1.81, 28.78], [-4.45, 3.94, 29.6], [-0.0, 1.53, 6.89], [-11.4, 3.07, 7.26], [-0.0, 5.12, 7.95], [-11.4, 7.11, 7.9], [-11.4, 0.37, 8.74], [-11.4, 3.33, 10.09], [-0.0, 4.88, 10.82], [-11.39, 7.0, 11.03], [-11.4, 0.79, 11.53], [0.0, 2.31, 12.2], [-0.0, 5.25, 13.58], [-11.4, 6.77, 14.25], [-11.4, 0.62, 14.62], [-0.0, 2.69, 14.99], [-11.4, 4.21, 15.66], [-11.4, 7.15, 17.04], [-11.4, 0.45, 17.72], [0.0, 2.52, 18.08], [-11.4, 4.59, 18.45], [0.0, 6.1, 19.12], [-11.4, 0.84, 20.51], [0.0, 2.35, 21.18], [-11.4, 4.42, 21.54], [-0.0, 6.49, 21.91], [-11.4, 8.0, 22.58], [-0.0, 2.73, 23.97], [-11.38, 4.27, 24.64], [0.01, 6.23, 25.11], [-13.59, 0.11, 25.38], [-11.43, 1.74, 26.12], [-11.16, 5.23, 27.31], [-0.11, 5.97, 28.12], [1.87, 7.67, 29.7], [-10.9, 2.81, 28.74], [-0.05, 3.19, 28.81], [-8.58, 2.31, 53.59], [-0.87, 4.28, 53.5], [-10.97, 3.07, 53.5], [-10.1, 5.04, 51.88], [-11.24, 0.94, 51.87], [0.34, 1.61, 50.33], [1.49, 5.73, 50.33], [2.05, 7.78, 48.79], [0.91, 3.67, 48.79], [-1.18, 4.36, 47.29], [-10.68, 2.99, 47.29], [-1.75, 2.3, 45.73], [-0.61, 6.41, 45.73], [0.34, 1.62, 44.23], [1.48, 5.73, 44.23], [-8.59, 2.3, 42.68], [0.91, 3.67, 42.68], [-1.18, 4.36, 41.18], [-10.68, 2.99, 41.18], [-1.75, 2.3, 39.63], [-11.24, 0.94, 39.63], [0.34, 1.62, 38.13], [1.48, 5.73, 38.13], [-8.59, 2.3, 36.57], [0.91, 3.67, 36.57], [-1.14, 4.41, 35.04], [-10.7, 2.96, 35.07], [-10.14, 5.11, 33.65], [-11.25, 0.9, 33.47], [0.28, 1.4, 31.9], [-12.04, 5.89, 31.96], [-12.06, 3.46, 31.08], [-3.26, 5.04, 53.59], [-9.23, 7.02, 53.5], [-5.65, 5.81, 53.5], [-4.78, 7.78, 51.88], [-5.92, 3.67, 51.87], [-8.02, 4.35, 50.33], [-9.14, 0.26, 50.33], [-8.59, 2.3, 48.79], [-7.45, 6.41, 48.79], [-9.54, 7.1, 47.29], [-5.36, 5.73, 47.29], [-10.11, 5.04, 45.73], [-11.24, 0.94, 45.73], [-8.02, 4.36, 44.23], [-9.16, 0.25, 44.23], [-3.27, 5.04, 42.68], [-7.45, 6.41, 42.68], [-9.54, 7.1, 41.18], [-5.36, 5.73, 41.18], [-10.11, 5.04, 39.63], [-5.93, 3.67, 39.63], [-8.02, 4.36, 38.13], [-9.16, 0.25, 38.13], [-3.27, 5.04, 36.57], [-7.45, 6.41, 36.57], [-9.52, 7.15, 35.14], [-5.32, 5.81, 35.11], [-4.65, 7.71, 33.36], [-5.88, 3.68, 33.73], [-8.04, 4.25, 32.3], [-9.15, 0.16, 31.98], [-7.93, 6.32, 30.8], [2.06, 7.78, 53.59], [-6.19, 1.54, 53.5], [-2.61, 0.33, 53.5], [-1.74, 2.31, 51.88], [-0.6, 6.41, 51.87], [-2.7, 7.09, 50.33], [-3.83, 2.99, 50.33], [-3.27, 5.04, 48.79], [-4.41, 0.94, 48.79], [-6.5, 1.62, 47.29], [-2.32, 0.25, 47.29], [-4.79, 7.78, 45.73], [-5.93, 3.67, 45.73], [-2.7, 7.1, 44.23], [-3.84, 2.99, 44.23], [2.05, 7.78, 42.68], [-4.41, 0.94, 42.68], [-6.5, 1.62, 41.18], [-2.32, 0.25, 41.18], [-4.79, 7.78, 39.63], [-0.61, 6.41, 39.63], [-2.7, 7.1, 38.13], [-3.84, 2.99, 38.13], [2.05, 7.78, 36.57], [-4.41, 0.94, 36.57], [-6.51, 1.54, 35.07], [-2.33, 0.23, 35.04], [-1.67, 2.31, 33.52], [-0.64, 6.44, 33.36], [-2.7, 6.9, 31.66], [-3.8, 3.3, 32.2], [-4.49, 1.17, 30.8]], "relaxed_positions_A": [[-9.12, 1.53, 6.89], [-6.84, 3.07, 7.26], [-9.12, 5.12, 7.95], [-6.84, 7.11, 7.9], [-6.84, 0.37, 8.74], [-6.84, 3.33, 10.09], [-9.12, 4.88, 10.82], [-6.83, 7.0, 11.03], [-6.84, 0.79, 11.53], [-9.12, 2.31, 12.2], [-9.12, 5.25, 13.58], [-6.84, 6.77, 14.25], [-6.84, 0.62, 14.62], [-9.12, 2.69, 14.99], [-6.84, 4.21, 15.66], [-6.84, 7.15, 17.04], [-6.84, 0.45, 17.72], [-9.12, 2.52, 18.08], [-6.84, 4.59, 18.45], [-9.12, 6.1, 19.12], [-6.84, 0.84, 20.51], [-9.12, 2.35, 21.18], [-6.84, 4.42, 21.54], [-9.12, 6.49, 21.91], [-6.84, 8.0, 22.58], [-9.12, 2.73, 23.97], [-6.89, 4.26, 24.78], [-9.08, 6.41, 24.81], [-9.12, 0.23, 25.36], [-6.78, 1.69, 26.07], [-7.07, 4.71, 27.64], [-9.05, 6.8, 28.51], [-8.94, 0.15, 28.28], [-6.54, 2.0, 28.86], [-8.76, 2.4, 30.48], [-4.56, 1.53, 6.89], [-2.28, 3.07, 7.26], [-4.56, 5.12, 7.95], [-2.28, 7.11, 7.9], [-2.28, 0.37, 8.74], [-2.28, 3.33, 10.09], [-4.56, 4.88, 10.82], [-2.28, 7.0, 11.03], [-2.28, 0.79, 11.53], [-4.56, 2.31, 12.2], [-4.56, 5.25, 13.58], [-2.28, 6.77, 14.25], [-2.28, 0.62, 14.62], [-4.56, 2.69, 14.99], [-2.28, 4.21, 15.66], [-2.28, 7.15, 17.04], [-2.28, 0.45, 17.72], [-4.56, 2.52, 18.08], [-2.28, 4.59, 18.45], [-4.56, 6.1, 19.12], [-2.28, 0.84, 20.51], [-4.56, 2.35, 21.18], [-2.28, 4.42, 21.54], [-4.56, 6.49, 21.91], [-2.28, 8.0, 22.58], [-4.56, 2.73, 23.97], [-2.28, 4.17, 24.64], [-4.61, 6.25, 25.08], [-4.6, 0.12, 25.28], [-2.27, 1.52, 26.01], [-2.46, 4.57, 27.39], [-4.67, 6.19, 28.08], [-2.29, 7.91, 28.16], [-2.47, 1.82, 28.79], [-4.46, 3.93, 29.64], [-0.0, 1.53, 6.89], [-11.4, 3.07, 7.26], [-0.0, 5.12, 7.95], [-11.4, 7.11, 7.9], [-11.4, 0.37, 8.74], [-11.4, 3.33, 10.09], [-0.0, 4.88, 10.82], [-11.39, 7.0, 11.03], [-11.4, 0.79, 11.53], [0.0, 2.31, 12.2], [0.0, 5.25, 13.58], [-11.4, 6.77, 14.25], [-11.4, 0.62, 14.62], [0.0, 2.69, 14.99], [-11.4, 4.21, 15.66], [-11.4, 7.15, 17.04], [-11.4, 0.45, 17.72], [0.0, 2.52, 18.08], [-11.4, 4.59, 18.45], [0.0, 6.1, 19.12], [-11.4, 0.84, 20.51], [0.0, 2.35, 21.18], [-11.4, 4.42, 21.54], [0.0, 6.49, 21.91], [-11.4, 8.0, 22.58], [0.0, 2.73, 23.97], [-11.38, 4.26, 24.67], [0.0, 6.23, 25.14], [-13.59, 0.12, 25.38], [-11.42, 1.73, 26.16], [-11.15, 5.22, 27.34], [-0.1, 5.95, 28.16], [1.87, 7.67, 29.71], [-10.91, 2.82, 28.77], [-0.05, 3.15, 28.83], [-8.57, 2.32, 53.62], [-0.87, 4.3, 53.53], [-10.96, 3.09, 53.53], [-10.1, 5.06, 51.91], [-11.24, 0.95, 51.9], [0.34, 1.63, 50.36], [1.5, 5.75, 50.36], [2.06, 7.8, 48.82], [0.92, 3.69, 48.82], [-1.17, 4.38, 47.32], [-10.67, 3.01, 47.32], [-1.74, 2.32, 45.76], [-0.6, 6.43, 45.76], [0.35, 1.64, 44.26], [1.49, 5.74, 44.26], [-8.58, 2.32, 42.71], [0.92, 3.69, 42.71], [-1.17, 4.38, 41.21], [-10.67, 3.01, 41.21], [-1.74, 2.32, 39.66], [-11.24, 0.95, 39.66], [0.35, 1.64, 38.16], [1.49, 5.74, 38.16], [-8.58, 2.32, 36.6], [0.92, 3.69, 36.6], [-1.14, 4.42, 35.06], [-10.7, 2.97, 35.09], [-10.14, 5.12, 33.67], [-11.24, 0.91, 33.49], [0.26, 1.4, 31.91], [-12.05, 5.94, 32.0], [-12.1, 3.5, 31.11], [-3.25, 5.06, 53.62], [-9.22, 7.03, 53.53], [-5.64, 5.82, 53.53], [-4.78, 7.8, 51.91], [-5.92, 3.69, 51.9], [-8.01, 4.37, 50.36], [-9.14, 0.27, 50.36], [-8.58, 2.32, 48.82], [-7.44, 6.43, 48.82], [-9.53, 7.11, 47.32], [-5.35, 5.74, 47.32], [-10.1, 5.06, 45.76], [-11.24, 0.95, 45.76], [-8.01, 4.38, 44.26], [-9.15, 0.27, 44.26], [-3.26, 5.06, 42.71], [-7.44, 6.43, 42.71], [-9.53, 7.11, 41.21], [-5.35, 5.74, 41.21], [-10.1, 5.06, 39.66], [-5.92, 3.69, 39.66], [-8.01, 4.38, 38.16], [-9.15, 0.27, 38.16], [-3.26, 5.06, 36.6], [-7.44, 6.43, 36.6], [-9.52, 7.16, 35.16], [-5.32, 5.82, 35.14], [-4.65, 7.72, 33.39], [-5.88, 3.69, 33.77], [-8.04, 4.23, 32.32], [-9.14, 0.16, 32.0], [-7.94, 6.31, 30.83], [2.07, 7.8, 53.62], [-6.18, 1.56, 53.53], [-2.6, 0.35, 53.53], [-1.74, 2.32, 51.91], [-0.6, 6.43, 51.9], [-2.7, 7.11, 50.36], [-3.82, 3.01, 50.36], [-3.26, 5.06, 48.82], [-4.4, 0.95, 48.82], [-6.49, 1.64, 47.32], [-2.31, 0.27, 47.32], [-4.78, 7.8, 45.76], [-5.92, 3.69, 45.76], [-2.69, 7.11, 44.26], [-3.83, 3.01, 44.26], [2.06, 7.8, 42.71], [-4.4, 0.95, 42.71], [-6.49, 1.64, 41.21], [-2.31, 0.27, 41.21], [-4.78, 7.8, 39.66], [-0.6, 6.43, 39.66], [-2.69, 7.11, 38.16], [-3.83, 3.01, 38.16], [2.06, 7.8, 36.6], [-4.4, 0.95, 36.6], [-6.51, 1.54, 35.1], [-2.33, 0.24, 35.06], [-1.67, 2.31, 33.56], [-0.65, 6.45, 33.4], [-2.72, 6.85, 31.69], [-3.79, 3.32, 32.23], [-4.51, 1.16, 30.88]], "largest_force_eV_per_A": 0.04}, "notes_on_the_results": {"warnings": ["GaSb's bare levels, and so the dipole, are those of its partly filled plane, and may be far from a real surface's. So may the line-up, where the crystals hardly bond.", "The joined cell has rearranged, moving an atom of Mg in Mg₃Sb₂ by 1.6 Å, and another search could end elsewhere.", "Alone, the slab of GaSb has rearranged, moving an atom of Ga by 1.3 Å. Its bare levels are that slab's, and the work is measured against it."]}, "run_times": ["structure search with the learned potential PET-MAD and D3 (201 atoms): 290 s on 16 vCPUs (Intel Xeon).", "r²SCAN+rVV10 potentials and edges of a bulk crystal in our DFT code, 2 runs (2 to 5 atoms): 4 to 9 s each on 16 vCPUs (AMD EPYC).", "HSE06 band edges of a bulk crystal in our DFT code, 2 runs (2 to 5 atoms): 8 s each on 16 vCPUs (AMD EPYC).", "r²SCAN+rVV10 relaxation of a slab in our DFT code, 5 runs (96 to 201 atoms): 85 to 2,119 s each on 16 vCPUs (AMD EPYC, Intel Xeon).", "r²SCAN+rVV10 single point of a slab in our DFT code, 5 runs (96 to 201 atoms): 91 to 753 s each on 16 vCPUs (AMD EPYC)."]}